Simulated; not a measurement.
{"series": "The (332)[1-10] symmetric tilt boundary in C11b crystals", "what_changes": "the crystal", "about": "These values are gathered from the members' own records, and the series may have further members that aren't given here. A pair of members is compared in the methods that have both. The methods disagree on it if two put it in opposite orders, each by more than any stated margin, and it's otherwise too close to tell if one is within that margin. Signs are counted likewise. A percentage is null where the mean size is within the margin. Agreement between methods doesn't show that they're right.", "quantities": [{"quantity": "the boundary's energy, in J/m²", "methods_and_checks": ["DFT at 0 K in the DFT code, on the lowest form that a search with potentials found, but for any that was set aside. r²SCAN relaxed it, and PBEsol and RPBE are single points, scaled to their own bulk volumes. The boundary has the crystal's own composition. The parted faces keep the boundary's repeat, with no larger reconstruction, and may keep part of the boundary. A larger repeat or a further search may find a weaker cut. Our energies of conducting compounds' boundaries have no lab check, as we found no usable measurement."], "members": [{"member": "MoSi2", "r²SCAN": 1.842, "PBEsol": 1.829, "RPBE": 1.656}, {"member": "WSi2", "r²SCAN": 1.942, "PBEsol": 1.902, "RPBE": 1.717}], "agreement": {"margin": 0.02, "all methods": {"on_each_member's_sign": {"agree": 2, "disagree": 0}, "on_each_pair's_order": {"agree": 1, "disagree": 0}}, "PBEsol against r²SCAN": {"on_each_member's_sign": {"agree": 2, "disagree": 0}, "on_each_pair's_order": {"agree": 1, "disagree": 0}, "mean_difference": -0.0265, "mean_absolute_difference_as_percent_of_the_mean_size": 1.4, "mean_absolute_difference_in_changes_between_members_as_percent_of_their_mean_size": 27.0}, "RPBE against r²SCAN": {"on_each_member's_sign": {"agree": 2, "disagree": 0}, "on_each_pair's_order": {"agree": 1, "disagree": 0}, "mean_difference": -0.206, "mean_absolute_difference_as_percent_of_the_mean_size": 10.9, "mean_absolute_difference_in_changes_between_members_as_percent_of_their_mean_size": 39.0}}}, {"quantity": "the work of separation, in J/m²", "methods_and_checks": ["DFT at 0 K in the DFT code, on the lowest form that a search with potentials found, but for any that was set aside. r²SCAN relaxed it, and PBEsol and RPBE are single points, scaled to their own bulk volumes. The boundary has the crystal's own composition. The parted faces keep the boundary's repeat, with no larger reconstruction, and may keep part of the boundary. A larger repeat or a further search may find a weaker cut. Our energies of conducting compounds' boundaries have no lab check, as we found no usable measurement."], "members": [{"member": "MoSi2", "r²SCAN": 3.01, "PBEsol": 3.4, "RPBE": 2.59}, {"member": "WSi2", "r²SCAN": 3.11, "PBEsol": 3.49, "RPBE": 2.67}], "agreement": {"margin": 0.04, "all methods": {"on_each_member's_sign": {"agree": 2, "disagree": 0}, "on_each_pair's_order": {"agree": 1, "disagree": 0}}, "PBEsol against r²SCAN": {"on_each_member's_sign": {"agree": 2, "disagree": 0}, "on_each_pair's_order": {"agree": 1, "disagree": 0}, "mean_difference": 0.385, "mean_absolute_difference_as_percent_of_the_mean_size": 12.6, "mean_absolute_difference_in_changes_between_members_as_percent_of_their_mean_size": 10.0}, "RPBE against r²SCAN": {"on_each_member's_sign": {"agree": 2, "disagree": 0}, "on_each_pair's_order": {"agree": 1, "disagree": 0}, "mean_difference": -0.43, "mean_absolute_difference_as_percent_of_the_mean_size": 14.1, "mean_absolute_difference_in_changes_between_members_as_percent_of_their_mean_size": 20.0}}}, {"quantity": "the excess volume, in Å³/Å²", "methods_and_checks": ["DFT at 0 K in the DFT code, on the lowest form that a search with potentials found, but for any that was set aside. r²SCAN relaxed it, and PBEsol and RPBE are single points, scaled to their own bulk volumes. The boundary has the crystal's own composition. The parted faces keep the boundary's repeat, with no larger reconstruction, and may keep part of the boundary. A larger repeat or a further search may find a weaker cut. Our energies of conducting compounds' boundaries have no lab check, as we found no usable measurement."], "members": [{"member": "MoSi2", "r²SCAN": 0.21}, {"member": "WSi2", "r²SCAN": 0.28}]}]}